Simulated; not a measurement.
{"formula": "SrIrO4", "space_group": "Pbcm", "property": "Bader charges", "method": {"name": "r²SCAN, with Bader's analysis of the density", "program": "our DFT code", "known_error": "In our tests on over 100 crystals, our DFT code's and VASP's mean charges of an element differed by 0.01 e in the median, and by about 0.3 e at most, in perchlorates, where our DFT code's match a calculation with all the electrons."}, "notes": ["A Bader charge is not an oxidation state: in a salt it's usually smaller, and in an alloy it also counts how the atoms share the space.", "Our own script averages the atoms' charges, and gives any maximum of the density on a bond between two like atoms of a non-metal or metalloid to those atoms.", "Electrons between the atoms, as in an electride, count as an atom's unless the density has a maximum there.", "The values leave out spin–orbit coupling.", "The remaining notes are on the crystal's structure and ground state.", "A non-collinear magnetic order, of which none was calculated, may be lower.", "The ground state's band edges weren't searched for again with spin–orbit coupling, so its gap with that may be too wide. The ground state's two gaps alone don't show whether spin–orbit coupling has inverted the bands.", "Without a U, r²SCAN can turn an insulating oxide or halide with moments into a metal.", "The magnetic orders were compared without spin–orbit coupling, which is strong on Ir, and can change which is lowest.", "r²SCAN can give a metal moments that are too large, or that the real one lacks, and can choose the wrong order."], "caution": "The crystal's structure or ground state is in some doubt; see the notes after the results.", "structure": {"cell": {"a": 5.573, "b": 7.346, "c": 7.357}, "sites": [["Sr", "4d", 0.4783, 0.1868, 0.25], ["Ir", "4a", 0, 0, 0], ["O", "4c", 0.1391, 0.25, 0], ["O", "4d", 0.1157, 0.5266, 0.25], ["O", "8e", 0.3032, 0.5806, 0.5684]], "relaxed_in": "r²SCAN", "starting_structure": "a guess, made by putting other elements into another crystal's structure, and relaxing or resizing it with learned potentials"}, "values": {"mean_charges_e": {"Sr": 1.66, "Ir": 2.24, "O": -0.98}, "mean_basin_volumes_Å3": {"Sr": 15.6, "Ir": 10.9, "O": 12.2}}, "ground_state": {"method": "r²SCAN", "program": "our DFT code", "energy_above_hull_meV_per_atom": 13, "magnetic_order": "antiferromagnetic"}, "notes_on_the_results": {"notes": ["The remaining notes are on the crystal's structure and ground state.", "Against the structure on which the magnetic orders were first compared, the lowest one's relaxation strains the crystal by up to 1.5%."]}, "run_times": {"this_property": ["Our DFT code, r²SCAN single point with Bader charges (48 atoms, 72 k-points, spin-polarised): 55 s on 16 vCPUs (AMD EPYC)."]}}